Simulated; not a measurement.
{"property": "segregation of a dopant, solute or vacancy to a planar fault", "host": "AlN", "host_structure": "wurtzite", "fault": "I2 stacking fault on (0 0 0 1)", "guest": "Si on a site of Al, at a charge of +1", "series": ["Guests on sites of Al at the I2 stacking fault on (0 0 0 1) in wurtzite AlN"], "definition": "A segregation energy is that of the cell with the guest at a site, less that with it at the reference, 12.2 Å from the fault's middle. A negative one means that the fault binds the guest. The cell has a uniform background of opposite charge, and no free carriers. The record is for this charge alone, which needn't be the stable one. The fault is polar: in r²SCAN an electron's potential energy steps by −0.576 eV across it, as the height rises towards the cation face. So a positive guest lies 0.576 eV higher anywhere above the fault, until free carriers screen the step. Its energies are shifted to count from the crystal on the other side, with the repeated cell's own field taken out. Every method takes r²SCAN's step, so they agree more than they otherwise would.", "method": "r²SCAN, with plane waves and PAW, in a fixed periodic cell of 240 sites, in which the faults lie 25 Å apart and the guest 10.8 Å from its images. The learned potential PET-MAD, which knows no charge, relaxed 24 starts, with the guest or its neighbours pushed off each site. r²SCAN relaxed every atom, from each ideal site, shaken and without symmetry. The plane waves faded out smoothly about a cutoff of 510 eV, with Gaussian smearing of 0.01 eV, and energies are taken to zero width. The k-mesh was 2×2×1, shifted off Γ. The DFT code's search for lower electronic states ran on each final structure, and included magnetic ones. HSE06 and PBEsol repeated the main sites as single points on r²SCAN's structures, at 480 and 480 eV. The structures were scaled by 1.002 for PBEsol, which brings the pure host to that functional's own volume. There is no spin–orbit coupling, and no vibration or temperature. Neighbours are listed out to 2.30 Å, or to 1.22 times the nearest one's distance if that is more.", "known_errors": "No segregation energy has been checked against a measurement. Wider or longer cells moved ten guests' energies by 0.003 eV (3%) on average, and at most by 0.019. A search with about three times the starts, and harder shakes, changed one of 32 cases drawn at random by over 0.01 eV: an interstitial H, by 0.08. None of those guests had a lone pair.", "segregation_energy_on_the_site_nearest_the_fault's_middle_eV": {"r2SCAN": 0.284, "HSE06": 0.285, "PBEsol": 0.285}, "agreement": "The methods agree on the sign. They span 0.001, or 0% of their mean size.", "lowest_site_near_the_fault": {"height_ang": -4.71, "segregation_energy_eV": {"r2SCAN": 0.007, "HSE06": 0.005, "PBEsol": 0.014}}, "sites": [{"height_ang": 0.3, "segregation_energy_eV": {"r2SCAN": 0.284, "HSE06": 0.285, "PBEsol": 0.285}, "r2SCAN": {"without_the_guest": {"stacking": "cubic", "neighbours_ang": "3 N at 1.894, 1 N at 1.908", "bader_charge_e": 2.49}, "neighbours_ang": "3 N at 1.780, 1 N at 1.788", "move_off_the_site_ang": 0.0, "bader_charge_e": 3.14, "gap_on_a_mesh_that_misses_the_band_edges_eV": 4.46}}, {"height_ang": -2.22, "segregation_energy_eV": {"r2SCAN": 0.07, "HSE06": 0.069, "PBEsol": 0.074}, "r2SCAN": {"without_the_guest": {"stacking": "cubic", "neighbours_ang": "3 N at 1.890, 1 N at 1.909", "bader_charge_e": 2.5}, "neighbours_ang": "3 N at 1.777, 1 N at 1.788", "move_off_the_site_ang": 0.0, "bader_charge_e": 3.14, "gap_on_a_mesh_that_misses_the_band_edges_eV": 4.61}}, {"height_ang": 2.81, "segregation_energy_eV": {"r2SCAN": 0.508}, "r2SCAN": {"without_the_guest": {"stacking": "hexagonal", "neighbours_ang": "4 N at 1.894", "bader_charge_e": 2.5}, "neighbours_ang": "4 N at 1.780", "move_off_the_site_ang": 0.0, "bader_charge_e": 3.14, "gap_on_a_mesh_that_misses_the_band_edges_eV": 4.48}}, {"height_ang": -4.71, "segregation_energy_eV": {"r2SCAN": 0.007, "HSE06": 0.005, "PBEsol": 0.014}, "r2SCAN": {"without_the_guest": {"stacking": "hexagonal", "neighbours_ang": "3 N at 1.890, 1 N at 1.896", "bader_charge_e": 2.5}, "neighbours_ang": "4 N at 1.778", "move_off_the_site_ang": 0.0, "bader_charge_e": 3.15, "gap_on_a_mesh_that_misses_the_band_edges_eV": 4.81}}, {"height_ang": 10.29, "segregation_energy_eV": {"r2SCAN": 0.576}, "r2SCAN": {"without_the_guest": {"stacking": "hexagonal", "neighbours_ang": "3 N at 1.890, 1 N at 1.896", "bader_charge_e": 2.5}, "neighbours_ang": "4 N at 1.778", "move_off_the_site_ang": 0.0, "bader_charge_e": 3.15, "gap_on_a_mesh_that_misses_the_band_edges_eV": 4.81}}, {"height_ang": -12.18, "role": "the reference", "stands_at_eV": 0.0, "r2SCAN": {"without_the_guest": {"stacking": "hexagonal", "neighbours_ang": "3 N at 1.890, 1 N at 1.896", "bader_charge_e": 2.5}, "neighbours_ang": "4 N at 1.778", "move_off_the_site_ang": 0.0, "bader_charge_e": 3.15, "gap_on_a_mesh_that_misses_the_band_edges_eV": 4.88}}], "clean_fault_r2SCAN": {"energy_mJ_per_m2": 210, "expansion_along_the_normal_ang": 0.069, "volume_for_each_site_ang3": 10.44}, "perfect_crystal_r2SCAN": {"space_group": "P6_3mc (186)", "unstrained_cell_to_which_the_indices_refer": {"a_ang": 3.107, "b_ang": 3.107, "c_ang": 4.979, "alpha": 90.0, "beta": 90.0, "gamma": 120.0}, "bulk_modulus_at_fixed_shape_and_sites_GPa": 211, "unstrained_gap_eV": 4.91}, "structures_r2SCAN": {"about": "The atoms are those nearest the guest, in Å from it, with z along the fault's normal.", "cell_ang": [[9.321, -5.382, 0.0], [0.0, 10.763, 0.0], [-1.554, -0.897, 24.964]], "at_a_height_of_0.3_ang": ["Si 0.000 0.000 0.000", "N -1.459 -0.842 -0.574", "N 0.000 1.685 -0.574", "N 1.459 -0.842 -0.574", "N 0.000 0.000 1.788", "Al 1.567 0.904 2.507", "Al 0.000 -1.809 2.507", "Al -1.566 0.904 2.507", "Al -1.540 -0.889 -2.540", "Al 0.000 1.778 -2.540", "Al 1.539 -0.889 -2.540", "Al 1.569 2.683 0.008", "Al 3.108 0.018 0.008", "Al -1.539 -2.701 0.008", "Al 1.539 -2.701 0.008", "Al -3.108 0.018 0.008", "Al -1.569 2.683 0.008"], "at_the_reference": ["Si 0.000 0.000 0.000", "N 0.000 0.000 1.777", "N -1.458 -0.842 -0.573", "N 1.458 -0.842 -0.573", "N 0.000 1.683 -0.573", "Al -1.568 -0.905 2.481", "Al 1.567 -0.905 2.481", "Al 0.000 1.810 2.481", "Al -1.540 -0.889 -2.523", "Al 1.540 -0.889 -2.523", "Al 0.000 1.779 -2.523", "Al 1.570 2.682 0.000", "Al 3.108 0.019 0.000", "Al -1.538 -2.701 0.000", "Al 1.538 -2.701 0.000", "Al -3.108 0.019 -0.001", "Al -1.570 2.682 0.000", "N 0.000 0.000 -3.109"]}, "run_times": ["r²SCAN relaxation of the perfect crystal, in the DFT code (4 atoms): 10 s on 8 vCPUs (AMD EPYC).", "r²SCAN relaxation of a fault, with single points of it and of the perfect crystal, in the DFT code, 2 runs (20 to 40 atoms): 39 to 118 s each on 16 vCPUs (AMD EPYC).", "a search of a guest's sites and forms on the learned potential PET-MAD (240 atoms): 156 s on 16 vCPUs (AMD EPYC).", "r²SCAN runs of the wide cell without a guest, in the DFT code, 2 runs (240 atoms): 14 to 79 s each on 16 vCPUs (AMD EPYC).", "r²SCAN relaxation and single point of a guest at one site, in the DFT code, 6 runs (240 atoms): 169 to 316 s each on 16 vCPUs (AMD EPYC, Intel Xeon).", "HSE06 single points on r²SCAN's structures, in the DFT code (240 atoms): 2,274 s on 32 vCPUs (AMD EPYC 9755).", "PBEsol search for the perfect crystal's volume, in the DFT code (4 atoms): 4 s on 8 vCPUs (AMD EPYC).", "PBEsol single points on r²SCAN's structures, in the DFT code, 4 runs (240 atoms): 92 to 136 s each on 16 vCPUs (AMD EPYC 9755, Intel Xeon 6975P-C)."]}